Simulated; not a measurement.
{"formula": "BaSnCl6", "space_group": "Cc", "property": "orbital make-up of the electronic states", "method": {"name": "r²SCAN+rVV10, with Löwdin's projections of the states", "program": "our DFT code", "known_error": "In our tests on 61 crystals, our DFT code and VASP agreed within 0.05 eV on a centre and 1 point on a share nine times in ten, but another choice of orbitals often changes a share by 10 to 60% of itself, and typically moves a centre by 0.1 eV, or by 0.3 for an early metal's d and 0.7 for a metal's p."}, "notes": ["Our DFT code projects the states on free atoms' orbitals, made orthogonal by Löwdin's method, and our own script averages over energy, so counts and shares are approximate.", "A shell's centre is the mean energy of the middle 80% of its filled states, over all its element's atoms, and its marks are the means around their 10% and 90% points. Its count includes its share of the bonds, so a formally empty shell has one too.", "Energies are from the valence-band top, and states are counted down to −17 eV. A shell may have gaps between its marks, so its centre is a mean and needn't be a level. Weight in a distant band can pull a mark far out, and the centre too.", "The shares of the highest filled and the lowest empty state are means over any states that are degenerate with them. Those within 0.3 eV can differ, since a flatter band nearby can outweigh that state.", "The rest of the states lies in shells that aren't named, such as most elements' outer s, or in no orbital, as between the atoms. Most metals' empty p shells aren't projected on, so their neighbours' counts and shares take in part of that weight.", "The empty d shell of Ba is projected on for the shares, and not for the counts.", "The d shell of Ba is wide enough to take in part of the neighbours' states, so its weight in the filled states can be too high.", "These states are calculated without spin–orbit coupling, which would split Ba 5p and Sn 5p.", "The remaining notes are on the crystal's structure and ground state.", "The gap of a halide in r²SCAN+rVV10 is typically 25 to 35% too narrow, by our tests."], "caution": "The crystal's structure or ground state is in some doubt; see the notes after the results.", "values": {"filled_shells": {"Ba 5p": {"electrons_per_atom": 6.0, "centre_eV": -10.95, "lower_mark_eV": -11.1, "upper_mark_eV": -10.9}, "Sn 5s": {"electrons_per_atom": 1.0, "centre_eV": -7.76, "lower_mark_eV": -14.6, "upper_mark_eV": -6.0}, "Sn 5p": {"electrons_per_atom": 1.8, "centre_eV": null, "lower_mark_eV": null, "upper_mark_eV": -2.8}, "Cl 3p": {"electrons_per_atom": 5.5, "centre_eV": -1.33, "lower_mark_eV": -3.4, "upper_mark_eV": -0.3}}, "shares_within_0.3_eV_of_the_valence_band_top_percent": {"Cl 3p": 99, "Ba 5d": 1, "the rest": 1}, "shares_within_0.3_eV_of_the_conduction_band_bottom_percent": {"Cl 3p": 46, "Sn 5s": 43, "Ba 5d": 2, "the rest": 9}, "shares_of_the_highest_filled_state_percent": {"Cl 3p": 99, "the rest": 1}, "shares_of_the_lowest_empty_state_percent": {"Cl 3p": 44, "Sn 5s": 42, "Ba 5d": 2, "the rest": 12}}, "structure": {"cell": {"a": 6.981, "b": 11.89, "c": 11.936, "beta": 106.58}, "sites": [["Ba", "4a", 0, 0.1018, 0], ["Sn", "4a", 0.0462, 0.4364, 0.1026], ["Cl", "4a", 0.046, 0.2688, 0.2169], ["Cl", "4a", 0.0482, 0.3962, 0.4836], ["Cl", "4a", 0.2188, 0.3333, 0.9803], ["Cl", "4a", 0.2255, 0.1213, 0.4688], ["Cl", "4a", 0.3803, 0.4887, 0.2303], ["Cl", "4a", 0.3745, 0.0472, 0.2132]], "relaxed_in": "r²SCAN+rVV10", "starting_structure": "a guess, made by putting other elements into another crystal's structure, and relaxing or resizing it with learned potentials"}, "ground_state": {"method": "r²SCAN+rVV10", "program": "our DFT code", "energy_above_hull_meV_per_atom": 36, "magnetic_order": "none"}, "notes_on_the_results": {"notes": ["Part of Sn 5p lies far down, among the s bands, which pull its lower mark down to −14.0 eV, and can pull its centre too, which comes out at −6.94 eV, so neither is given as a value.", "The highest energy at which Ba 5p holds most of the states is −10.83 eV, and the next band begins 4.45 eV above that.", "The remaining notes are on the crystal's structure and ground state.", "The crystal lies 36 meV per atom above another structure of this formula, one from our own calculations in space group C2/c."]}, "run_times": {"this_property": ["Our DFT code, r²SCAN+rVV10 single point with density of states, 2 runs (16 atoms, 75 k-points, 500-point k-mesh for the density of states): 51 s to 3.1 min each on 16 vCPUs.", "Of these, the runs added for the analysis of the shells (methods run: r²SCAN+rVV10) used 14 vCPU-minutes.", "Of these, the runs added for the analysis of the band edges (methods run: r²SCAN+rVV10) used 50 vCPU-minutes.", "A calculation may also rest on runs that weren't added for it."]}}